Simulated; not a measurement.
{"formula": "Sr5Si3H", "space_group": "I4/mcm", "property": "Bader charges", "method": {"name": "r²SCAN, with Bader's analysis of the density", "program": "our DFT code", "known_error": "In our tests on over 100 crystals, our DFT code's and VASP's mean charges of an element differed by 0.01 e in the median, and by about 0.3 e at most, in perchlorates, where our DFT code's match a calculation with all the electrons."}, "notes": ["Sites are numbered by element in the order of the structure's list, and are given only where an element's atoms differ by 0.05 e or more.", "A Bader charge is not an oxidation state: in a salt it's usually smaller, and in an alloy it also counts how the atoms share the space.", "Our own script averages the atoms' charges, and gives any maximum of the density on a bond between two like atoms of a non-metal or metalloid to those atoms.", "Electrons between the atoms, as in an electride, count as an atom's unless the density has a maximum there."], "caution": "The crystal's structure or ground state is in some doubt; see the notes after the results.", "structure": {"cell": {"a": 8.092, "c": 15.639}, "sites": [["Sr", "4c", 0, 0, 0], ["Sr", "16l", 0.17, 0.67, 0.1497], ["Si", "4a", 0, 0, 0.25], ["Si", "8h", 0.3953, 0.8953, 0], ["H", "4b", 0, 0.5, 0.25]], "relaxed_in": "r²SCAN", "starting_structure": "a guess, made by putting other elements into another crystal's structure, and relaxing or resizing it with learned potentials"}, "values": {"mean_charges_e": {"Sr": 1.32, "Si": -1.93, "H": -0.81}, "charges_of_unlike_sites_e": {"Sr1": 1.27, "Sr2": 1.33, "Si1": -2.46, "Si2": -1.67}, "mean_basin_volumes_Å3": {"Sr": 21.8, "Si": 44.3, "H": 14.2}}, "ground_state": {"method": "r²SCAN", "program": "our DFT code", "energy_above_hull_meV_per_atom": 2, "magnetic_order": "ferromagnetic", "kind_of_order_is_decided_in_this_method": false}, "notes_on_the_results": {"notes": ["The remaining notes are on the crystal's structure and ground state.", "The magnetic order is undecided, since a rougher run with opposed spins, which are slight within the atomic spheres, ended near or below parallel spins and wasn't followed up. DFT often gives a metal weak moments that the real one lacks, so this one's may not be real."]}, "run_times": {"this_property": ["Our DFT code, r²SCAN single point with Bader charges (18 atoms, 200 k-points, spin-polarised): 38 s on 16 vCPUs (Intel Xeon)."]}}